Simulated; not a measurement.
{"formula": "Sr6Bi2O11", "space_group": "P1", "property": "orbital make-up of the electronic states", "method": {"name": "r²SCAN, with Löwdin's projections of the states", "program": "our DFT code", "known_error": "In our tests on 61 crystals, our DFT code and VASP agreed within 0.05 eV on a centre and 1 point on a share nine times in ten, but another choice of orbitals often changes a share by 10 to 60% of itself, and typically moves a centre by 0.1 eV, or by 0.3 for an early metal's d and 0.7 for a metal's p."}, "notes": ["Our DFT code projects the states on free atoms' orbitals, made orthogonal by Löwdin's method, and our own script averages over energy, so counts and shares are approximate.", "A shell's centre is the mean energy of the middle 80% of its filled states, over all its element's atoms, and its marks are the means around their 10% and 90% points. Its count includes its share of the bonds, so a formally empty shell has one too.", "What a shell has below the lowest energy that is counted, as in the 2s bands of N, O and F, is left out, so its count can be short.", "Energies are from the valence-band top, and states are counted down to −12 eV, or −17 for Bi 6s. A shell may have gaps between its marks, so its centre is a mean and needn't be a level. Weight in a distant band can pull a mark far out, and the centre too.", "The shares of the highest filled and the lowest empty state are means over any states that are degenerate with them. Those within 0.3 eV can differ, since a flatter band nearby can outweigh that state.", "The rest of the states lies in shells that aren't named, such as most elements' outer s, or in no orbital, as between the atoms. Most metals' empty p shells aren't projected on, so their neighbours' counts and shares take in part of that weight.", "The empty d shell of Sr is projected on for the shares, and not for the counts.", "The d shell of Sr is wide enough to take in part of the neighbours' states, so its weight in the filled states can be too high.", "These states are calculated without spin–orbit coupling, which would split Bi 6p.", "The remaining notes are on the crystal's structure and ground state.", "The gap in r²SCAN is typically 20 to 30% too narrow, by our tests."], "values": {"filled_shells": {"Bi 6s": {"electrons_per_atom": 1.0, "centre_eV": -8.1, "lower_mark_eV": -9.4, "upper_mark_eV": -7.9}, "Bi 6p": {"electrons_per_atom": 1.1, "centre_eV": -3.33, "lower_mark_eV": -3.7, "upper_mark_eV": -2.9}, "O 2p": {"electrons_per_atom": 5.2, "centre_eV": -1.36, "lower_mark_eV": -3.4, "upper_mark_eV": -0.4}}, "shares_within_0.3_eV_of_the_valence_band_top_percent": {"O 2p": 94, "Sr 4d": 3, "the rest": 2}, "shares_within_0.3_eV_of_the_conduction_band_bottom_percent": {"O 2p": 49, "Bi 6s": 20, "Sr 4d": 4, "the rest": 27}, "shares_of_the_highest_filled_state_percent": {"O 2p": 96, "Sr 4d": 2, "the rest": 2}, "shares_of_the_lowest_empty_state_percent": {"O 2p": 43, "Bi 6s": 18, "Sr 4d": 3, "the rest": 36}}, "structure": {"cell": {"a": 6.062, "b": 6.078, "c": 19.614, "alpha": 81.72, "beta": 82.38, "gamma": 60.26}, "sites": [["Sr", "1a", 0, 0, 0], ["Sr", "1a", 0.0226, 0.0851, 0.8166], ["Sr", "1a", 0.1755, 0.2592, 0.4023], ["Sr", "1a", 0.2254, 0.3612, 0.2188], ["Sr", "1a", 0.3082, 0.315, 0.0292], ["Sr", "1a", 0.3824, 0.4451, 0.6904], ["Sr", "1a", 0.4676, 0.5898, 0.5008], ["Sr", "1a", 0.5226, 0.6326, 0.3185], ["Sr", "1a", 0.6603, 0.7204, 0.9012], ["Sr", "1a", 0.6848, 0.801, 0.7186], ["Sr", "1a", 0.8238, 0.8909, 0.5278], ["Sr", "1a", 0.8713, 0.0465, 0.1902], ["Bi", "1a", 0.0212, 0.2485, 0.6094], ["Bi", "1a", 0.3383, 0.4038, 0.8598], ["Bi", "1a", 0.675, 0.6806, 0.1094], ["Bi", "1a", 0.8461, 0.9556, 0.3592], ["O", "1a", 0.0214, 0.6814, 0.1095], ["O", "1a", 0.0381, 0.526, 0.7933], ["O", "1a", 0.0817, 0.678, 0.9272], ["O", "1a", 0.0919, 0.0686, 0.295], ["O", "1a", 0.1524, 0.6894, 0.4186], ["O", "1a", 0.1639, 0.053, 0.5247], ["O", "1a", 0.1839, 0.4853, 0.5822], ["O", "1a", 0.2193, 0.1048, 0.6949], ["O", "1a", 0.231, 0.1444, 0.9131], ["O", "1a", 0.44, 0.6613, 0.8019], ["O", "1a", 0.4773, 0.8223, 0.0237], ["O", "1a", 0.5106, 0.0535, 0.1376], ["O", "1a", 0.5295, 0.212, 0.3041], ["O", "1a", 0.546, 0.5383, 0.1953], ["O", "1a", 0.5988, 0.1208, 0.7951], ["O", "1a", 0.6114, 0.8392, 0.4236], ["O", "1a", 0.6348, 0.2925, 0.9268], ["O", "1a", 0.6765, 0.5943, 0.6102], ["O", "1a", 0.7474, 0.2476, 0.4244], ["O", "1a", 0.7833, 0.0866, 0.635], ["O", "1a", 0.9076, 0.3078, 0.0813], ["O", "1a", 0.9231, 0.6827, 0.291]], "relaxed_in": "r²SCAN", "starting_structure": "a guess, made by putting other elements into another crystal's structure, and relaxing or resizing it with learned potentials"}, "ground_state": {"method": "r²SCAN", "program": "our DFT code", "energy_above_hull_meV_per_atom": 0, "magnetic_order": "none"}, "run_times": {"this_property": ["Our DFT code, r²SCAN single point with density of states, 2 runs (38 atoms, 75 k-points, 363-point k-mesh for the density of states): 6.8 to 16 min each on 16 vCPUs (AMD EPYC).", "Of these, the runs added for the analysis of the shells (methods run: r²SCAN) used 4.2 vCPU-hours.", "Of these, the runs added for the analysis of the band edges (methods run: r²SCAN) used 1.8 vCPU-hours.", "A calculation may also rest on runs that weren't added for it."]}}